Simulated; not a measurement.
{"series": "Pairs of Ta on a site of Zr with a defect on a site of Zr in monoclinic ZrO2, at the charge -2", "what_changes": "the partner", "about": "These values are gathered from the members' own records, and the series may have further members that aren't given here. A pair of members is compared in the methods that have both. The methods disagree on it if two put it in opposite orders, each by more than any stated margin, and it's otherwise too close to tell if one is within that margin. Signs are counted likewise. A percentage is null where the mean size is within the margin. Agreement between methods doesn't show that they're right.", "quantities": [{"quantity": "the relaxation volume with the Fermi level tied to the valence band's edge, in Å³", "methods_and_checks": ["Plane-wave PAW DFT, from supercells' stresses, with each method on its own lattice. Against measurements, and as a share of their mean size, HSE06 missed the volumes of 12 dopants in Si, Ge, GaAs and diamond by 20% on average, the pressure shifts of 16 levels in Si, Ge, GaAs and InP by 19%, and the traceless dipoles of 6 defects in Si and diamond by 26%, with every clear sign right. Most of those levels' shifts are largely the band's own. No other host was checked, and so no oxide or nitride."], "members": [{"member": "Ca on a site of Zr", "HSE06": 4.8, "DD-r²SCAN": 6.7, "r²SCAN": 6.0}, {"member": "Mg on a site of Zr", "HSE06": -2.1, "DD-r²SCAN": 0.2, "r²SCAN": -0.7}, {"member": "Sr on a site of Zr", "HSE06": 10.1, "DD-r²SCAN": 11.6, "r²SCAN": 11.2}], "agreement": {"margin": 0.7, "all methods": {"on_each_member's_sign": {"agree": 2, "disagree": 0, "too_close_to_tell": 1}, "on_each_pair's_order": {"agree": 3, "disagree": 0}}, "DD-r²SCAN against HSE06": {"on_each_member's_sign": {"agree": 2, "disagree": 0, "too_close_to_tell": 1}, "on_each_pair's_order": {"agree": 3, "disagree": 0}, "mean_difference": 1.9, "mean_absolute_difference_as_percent_of_the_mean_size": 33.5, "mean_absolute_difference_in_changes_between_members_as_percent_of_their_mean_size": 6.6}, "r²SCAN against HSE06": {"on_each_member's_sign": {"agree": 2, "disagree": 0, "too_close_to_tell": 1}, "on_each_pair's_order": {"agree": 3, "disagree": 0}, "mean_difference": 1.23, "mean_absolute_difference_as_percent_of_the_mean_size": 21.8, "mean_absolute_difference_in_changes_between_members_as_percent_of_their_mean_size": 2.5}}}]}